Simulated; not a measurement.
{"property": "how strain changes a point defect's energies", "host": "α-Al2O3", "formula": "Al2O3", "defect": "P on a site of Al", "symbol": "P_Al", "method": "Plane-wave PAW DFT, in a supercell of 190 sites with one k-point away from Γ, Gaussian smearing of 0.01 eV and no symmetry, at 0 K and without vibrations, dispersion or spin–orbit coupling. Each charge starts from its own lowest site, structure and spin, which a search of many sites, rebonded shapes and random moves had found in r²SCAN and HSE06, without strain. HSE06 relaxed the atoms to 0.005 eV/Å without strain, and to 0.01 at each strain of the series. DD-r²SCAN and r²SCAN each moved the atoms again, without strain. Each method has its own lattice and elastic constants, and its cutoff's middle is 510 eV in HSE06, 570 eV in DD-r²SCAN and 570 eV in r²SCAN. DD-r²SCAN is a dielectric-dependent global hybrid on r²SCAN, whose 32.2% of exact exchange is the inverse of r²SCAN's optical permittivity. G₀W₀ gives only the slope of the host's gap, on r²SCAN's orbitals and lattice and among 4×4×4 k-points. Each relaxed cell was searched for lower electronic states, with an open shell's net spin held. A strained one starts from the unstrained structure and magnetic order, so another form may come lower under strain. Dipoles come from the stress less the perfect supercell's, averaged over the defect's own symmetry. Charged formation energies have Kumagai and Oba's correction, with r²SCAN's static permittivity and its slope in the strain. Their dipoles take the band edge's own slope, in place of the program's estimated offset.", "known_error": "Against measurements, and as a share of their mean size, HSE06 missed the volumes of 12 dopants in Si, Ge, GaAs and diamond by 20% on average, the pressure shifts of 16 levels in Si, Ge, GaAs and InP by 19%, and the traceless dipoles of 6 defects in Si and diamond by 26%, with every clear sign right. Most of those levels' shifts are largely the band's own. No other host was checked, and so no oxide or nitride.", "definitions": "Strain and stress are positive in tension. The conventional cell's a lies along x and its b in the plane of x and y, and tensors are listed as xx, yy, zz, yz, xz and xy. The elastic dipole is minus the formation energy's slope in the strain, with the atoms' chemical potentials fixed. The relaxation volume is that energy's slope in the pressure, where 1 Å³ is 6.24 meV/GPa. It's the crystal's change of volume at a fixed number of sites. An atom's listed neighbours are only its nearest, and may leave out bonds that are over about a tenth longer. A charged defect's values depend on where its electrons go, and have the Fermi level tied to the valence band's top unless they name the conduction band. Where a strain splits either edge, dipoles and slopes take its mean, while the series takes the highest valence state and the lowest conduction one. Under biaxial strain the crystal is a film on the named plane with a free face, and under uniaxial stress a bar along the named direction with free sides, both by linear elasticity. The values hold only for the printed form and its copies under the host's symmetry. Any form on an unlike site or along an unlike bond wasn't strained, though it can lie close in energy and have slopes of the other sign.", "notes": ["By the search it can also take the charge -4 and -2, at which it wasn't strained.", "All the methods share a supercell and k-point that needn't have the host's symmetry. Where an unpaired electron has nearly equal orbitals to choose from, that can pick one or turn the dipole.", "At a uniaxial strain of -1% in HSE06, the charge -1 may have changed its form, as its energy is 20 meV lower than the stresses account for.", "At a uniaxial strain of +1% in HSE06, the charge -1 may have changed its form, as an atom moved 0.18 Å and its energy is 39 meV lower than the stresses account for."], "host_crystal": {"space_group": "R-3c", "a_b_c_Å": {"HSE06": [4.753, 4.753, 12.98], "DD-r²SCAN": [4.719, 4.719, 12.89], "r²SCAN": [4.759, 4.759, 12.996]}, "volume_per_atom_Å3": {"HSE06": 8.46, "DD-r²SCAN": 8.29, "r²SCAN": 8.5}, "bulk_modulus_GPa": {"HSE06": 258, "DD-r²SCAN": 277, "r²SCAN": 255}, "elastic_constants_in_HSE06_GPa": {"C11": 500, "C12": 166, "C13": 121, "C14": 21, "C24": -21, "C33": 503, "C44": 150, "C56": 21, "C66": 167}, "band_gap_eV": {"HSE06": 8.17, "DD-r²SCAN": 10.51, "r²SCAN": 7.15}, "gap_under_pressure_meV_per_GPa": {"HSE06": 51.3, "DD-r²SCAN": 50.2, "r²SCAN": 49.6, "G₀W₀": 56.8}, "dipole_to_add_per_unit_charge_for_the_conduction_band_in_HSE06_eV": [17.6, 17.6, 5.3, 0.0, 0.0, 0.0]}, "states": [{"charge": 2, "net_spin_μB": 0, "structure_in_HSE06": {"point_group_within_0.1_Å": "3", "in_words": "One P has 6 O at 1.68 to 1.79 Å, and lies on a site of Al, which in the perfect crystal has 6 neighbours at a mean 1.91 Å.", "nearest_atoms_Å": ["P 0.00 0.00 0.00", "O -1.46 -0.05 0.82", "O 0.78 -1.24 0.82", "O 0.69 1.29 0.82", "O -0.68 1.19 -1.16", "O -0.69 -1.18 -1.16", "O 1.37 -0.01 -1.16"]}, "Bader_charges_and_volumes_in_HSE06": "P +3.74 e and 2.7 Å³; the perfect host's Al +2.59 e and 3.1 Å³; the perfect host's O -1.72 e and 12.0 Å³", "elastic_dipole_eV": {"HSE06": [-9.5, -9.5, 8.0, 0.0, 0.0, 0.0], "DD-r²SCAN": [-10.2, -10.2, 7.7, 0.0, 0.0, 0.0], "r²SCAN": [-8.9, -8.9, 8.7, 0.0, 0.0, 0.0]}, "relaxation_volume_Å3": {"HSE06": -2.0, "DD-r²SCAN": -2.2, "r²SCAN": -1.6}, "relaxation_volume_with_the_Fermi_level_at_the_conduction_band_Å3": {"HSE06": 14.4, "DD-r²SCAN": 13.9, "r²SCAN": 14.3}, "slopes_of_the_formation_energy": {"meV_per_%_of_biaxial_strain": {"(0 0 1)": {"HSE06": 228, "DD-r²SCAN": 240, "r²SCAN": 219}}, "meV_per_%_of_strain_under_uniaxial_stress": {"[1 0 0]": {"HSE06": 80, "DD-r²SCAN": 85, "r²SCAN": 77}}}}, {"charge": 0, "net_spin_μB": 0, "structure_in_HSE06": {"point_group_within_0.1_Å": "3", "in_words": "One P has 3 O at 1.70 Å, and lies 0.29 Å from a site of Al, which in the perfect crystal has 6 neighbours at a mean 1.91 Å.", "nearest_atoms_Å": ["P 0.00 0.00 0.00", "O -0.70 1.39 0.70", "O -0.85 -1.30 0.70", "O 1.55 -0.08 0.70"]}, "Bader_charges_and_volumes_in_HSE06": "P +2.23 e and 7.4 Å³", "elastic_dipole_eV": {"HSE06": [8.1, 8.1, 18.5, 0.0, 0.0, 0.0], "DD-r²SCAN": [8.8, 8.8, 20.3, 0.0, 0.0, 0.0], "r²SCAN": [8.3, 8.3, 18.5, 0.0, 0.0, 0.0]}, "relaxation_volume_Å3": {"HSE06": 7.3, "DD-r²SCAN": 7.4, "r²SCAN": 7.5}, "slopes_of_the_formation_energy": {"meV_per_%_of_biaxial_strain": {"(0 0 1)": {"HSE06": -73, "DD-r²SCAN": -77, "r²SCAN": -79}}, "meV_per_%_of_strain_under_uniaxial_stress": {"[1 0 0]": {"HSE06": -26, "DD-r²SCAN": -27, "r²SCAN": -28}}}}, {"charge": -1, "net_spin_μB": 1, "structure_in_HSE06": {"point_group_within_0.04_Å": "3", "in_words": "One P has 3 O at 1.88 to 1.90 Å, and lies 0.63 Å from a site of Al, which in the perfect crystal has 6 neighbours at a mean 1.91 Å. The largest moments, in μB, are 0.60 on P.", "nearest_atoms_Å": ["P 0.00 0.00 0.00", "O -1.86 -0.11 0.24", "O 1.03 -1.56 0.23", "O 0.84 1.69 0.24"]}, "Bader_charges_and_volumes_in_HSE06": "P +1.31 e and 11.1 Å³", "elastic_dipole_eV": {"HSE06": [21.3, 21.3, 8.2, 0.0, 0.0, 0.0], "DD-r²SCAN": [22.4, 22.4, 9.9, 0.0, 0.0, 0.0], "r²SCAN": [21.4, 21.4, 8.7, 0.0, 0.0, 0.0]}, "relaxation_volume_Å3": {"HSE06": 10.3, "DD-r²SCAN": 10.4, "r²SCAN": 10.6}, "relaxation_volume_with_the_Fermi_level_at_the_conduction_band_Å3": {"HSE06": 2.1, "DD-r²SCAN": 2.3, "r²SCAN": 2.6}, "slopes_of_the_formation_energy": {"meV_per_%_of_biaxial_strain": {"(0 0 1)": {"HSE06": -386, "DD-r²SCAN": -400, "r²SCAN": -388}}, "meV_per_%_of_strain_under_uniaxial_stress": {"[1 0 0]": {"HSE06": -135, "DD-r²SCAN": -141, "r²SCAN": -137}}}}], "levels": [{"transition": "(+2/0)", "above_the_valence_band_eV": {"HSE06": 4.79, "DD-r²SCAN": 6.05, "r²SCAN": 3.91}, "growth_of_its_distance_from_the_valence_band_meV_per_GPa": {"HSE06": 29, "DD-r²SCAN": 30, "r²SCAN": 28}, "growth_of_its_distance_from_the_conduction_band_meV_per_GPa": {"HSE06": 22, "DD-r²SCAN": 20, "r²SCAN": 21}}, {"transition": "(0/-1)", "above_the_valence_band_eV": {"HSE06": 6.14, "DD-r²SCAN": 7.3, "r²SCAN": 5.19}, "growth_of_its_distance_from_the_valence_band_meV_per_GPa": {"HSE06": 19, "DD-r²SCAN": 18, "r²SCAN": 19}, "growth_of_its_distance_from_the_conduction_band_meV_per_GPa": {"HSE06": 33, "DD-r²SCAN": 32, "r²SCAN": 30}}], "agreement_of_the_methods": "Each of the defect's volumes and slopes has 3 methods. Of the 15 that aren't close to zero, they agree on every sign, and their range is a median 7% of the largest size. They agree on the order of the charges' volumes.", "series_in_HSE06": {"hydrostatic_pressure": {"volume_change_%": [-1.5, 0.0, 1.5], "pressure_GPa": [3.99, 0.0, -3.74], "band_gap_eV": [8.369, 8.17, 7.973], "charge_+2": {"change_in_formation_energy_meV": [-48, 0, 43], "the_same_at_the_conduction_band_meV": [350, 0, -351], "mean_distance_from_P_to_its_6_nearest_O_Å": [1.729, 1.735, 1.74]}, "charge_0": {"change_in_formation_energy_meV": [177, 0, -178], "mean_distance_from_P_to_its_3_nearest_O_Å": [1.701, 1.702, 1.703]}, "charge_-1": {"change_in_formation_energy_meV": [250, 0, -248], "mean_distance_from_P_to_its_3_nearest_O_Å": [1.883, 1.89, 1.897]}, "(+2/0)_above_the_valence_band_eV": [4.904, 4.791, 4.681], "(0/-1)_above_the_valence_band_eV": [6.208, 6.135, 6.065]}, "biaxial_strain_on_(0 0 1)": {"strain_%": [-2.0, -1.0, 0.0, 1.0, 2.0], "stress_GPa": [-13.01, -6.29, 0.0, 5.88, 11.37], "volume_change_per_unit_strain": 1.52, "band_gap_eV": [8.594, 8.408, 8.17, 7.843, 7.519], "rise_of_the_valence_top_beyond_its_mean_slope_meV": [222, 88, 0, -2, -6], "charge_+2": {"change_in_formation_energy_meV": [-18, -54, 0, 219, 429], "the_same_at_the_conduction_band_meV": [830, 422, 0, -435, -873], "mean_distance_from_P_to_its_6_nearest_O_Å": [1.723, 1.729, 1.735, 1.74, 1.746]}, "charge_0": {"change_in_formation_energy_meV": [122, 67, 0, -79, -168], "mean_distance_from_P_to_its_3_nearest_O_Å": [1.684, 1.693, 1.702, 1.71, 1.717]}, "charge_-1": {"change_in_formation_energy_meV": [542, 297, 0, -385, -767], "mean_distance_from_P_to_its_3_nearest_O_Å": [1.855, 1.873, 1.89, 1.906, 1.921]}, "(+2/0)_above_the_valence_band_eV": [4.861, 4.852, 4.791, 4.642, 4.493], "(0/-1)_above_the_valence_band_eV": [6.554, 6.365, 6.135, 5.829, 5.536]}, "uniaxial_stress_along_[1 0 0]": {"strain_%": [-1.0, 0.0, 1.0], "stress_GPa": [-4.3, 0.0, 4.23], "volume_change_per_unit_strain": 0.53, "band_gap_eV": [8.242, 8.17, 8.053], "rise_of_the_valence_top_beyond_its_mean_slope_meV": [40, 0, 0], "charge_+2": {"change_in_formation_energy_meV": [-2, 0, 76], "the_same_at_the_conduction_band_meV": [143, 0, -158], "mean_distance_from_P_to_its_6_nearest_O_Å": [1.732, 1.735, 1.737]}, "charge_0": {"change_in_formation_energy_meV": [23, 0, -28], "mean_distance_from_P_to_its_3_nearest_O_Å": [1.7, 1.702, 1.706]}, "charge_-1": {"change_in_formation_energy_meV": [50, 0, -215], "mean_distance_from_P_to_its_3_nearest_O_Å": [1.885, 1.89, 1.895]}, "(+2/0)_above_the_valence_band_eV": [4.803, 4.791, 4.739], "(0/-1)_above_the_valence_band_eV": [6.162, 6.135, 5.948]}}, "run_times": ["HSE06 relaxation and search for lower states of the perfect supercell, in the DFT code (190 atoms): 35 s on one H200.", "HSE06 relaxation and search for lower states, in the DFT code, 4 runs (190 atoms): 25 to 33 s each on one H200.", "HSE06 relaxations and searches for lower states under strain of the perfect supercell, in the DFT code (190 atoms): 43 s on one H100.", "HSE06 relaxations and searches for lower states under strain of the perfect supercell, in the DFT code, 2 runs (190 atoms): 41 to 74 s each on one H200.", "HSE06 relaxations and searches for lower states under strain, in the DFT code, 3 runs (190 atoms): 132 to 190 s each on one H200.", "DD-r²SCAN relaxation and search for lower states of the perfect supercell, in the DFT code (190 atoms): 36 s on one H200.", "DD-r²SCAN relaxation and search for lower states, in the DFT code, 3 runs (190 atoms): 31 to 39 s each on one H200.", "r²SCAN relaxation and search for lower states of the perfect supercell, in the DFT code (190 atoms): 118 s on 8 vCPUs (AMD EPYC).", "r²SCAN relaxation and search for lower states, in the DFT code, 3 runs (190 atoms): 111 to 175 s each on 8 vCPUs (AMD EPYC)."]}